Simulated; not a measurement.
{"formula": "PdSnTe3", "space_group": "C2/m", "property": "electric field gradients and quadrupole couplings", "method": {"name": "r²SCAN+rVV10", "program": "dft", "known_error": "In our tests on 74 crystals, 83 quadrupole couplings of various elements lay typically 10% from the measured ones, and within 25% four times in five, though small ones can be far off."}, "notes": ["The gradients are for atoms at rest. Vzz is the tensor's principal value of largest size. A site's number counts its element's sites in the structure's order.", "Spin–orbit coupling is left out, which can move the gradients at and beside Sn and Te. In our tests it moved some heavy elements' by next to nothing, and Bi's in Bi₂Se₃ by over half.", "The remaining notes are on the crystal's structure and ground state.", "Without spin–orbit coupling, a narrow gap in r²SCAN+rVV10 of a compound of Sb, Te, Hg or Tl can be too wide as well as too narrow."], "structure": {"cell": {"a": 16.55, "b": 4.036, "c": 10.123, "beta": 105.5}, "sites": [["Pd", "4i", 0.1273, 0, 0.4713], ["Sn", "4i", 0.4112, 0, 0.193], ["Te", "4i", 0.1332, 0, 0.9965], ["Te", "4i", 0.3052, 0, 0.3662], ["Te", "4i", 0.4148, 0, 0.7004]], "relaxed_in": "r²SCAN+rVV10", "starting_structure": "a guess, made by putting other elements into a known structure and scaling its cell"}, "values": {"sites": {"Pd": {"Vzz_1e21_V_per_m2": null}, "Sn": {"Vzz_1e21_V_per_m2": -0.87, "asymmetry": 0.09, "Vzz_axis": "towards a neighbouring Te"}, "Te1": {"Vzz_1e21_V_per_m2": -61.3, "asymmetry": 0.05}, "Te2": {"Vzz_1e21_V_per_m2": 31.1, "asymmetry": 0.04}, "Te3": {"Vzz_1e21_V_per_m2": 31.1, "asymmetry": 0.22}}}, "ground_state": {"method": "r²SCAN+rVV10", "program": "dft", "energy_above_hull_meV_per_atom": 119, "magnetic_order": "none"}, "notes_on_the_results": {"notes": ["In 10²¹ V/m², Vzz comes out as +0.63 (asymmetry 0.14) at Pd. That isn't given as a value, since it's what is left of large parts that cancel, on which our codes have disagreed.", "By Löwdin's projections, Sn's p orbital along the axis of Vzz holds 0.77 electrons, and the two across it 0.76 each on average. These counts move charge from anions to cations, so they compare only between sites with like neighbours, and to about 0.03 electron. In our tests an imbalance of under 0.2 electron followed the gradient poorly."]}, "run_times": {"this_property": ["r²SCAN+rVV10 single point with electric field gradients (10 atoms, 120 k-points): 9 s on 16 vCPUs (AMD EPYC).", "r²SCAN+rVV10 single point (10 atoms, 120 k-points): 18 s on 16 vCPUs (Intel Xeon).", "Together these used 7.2 vCPU-minutes."]}}